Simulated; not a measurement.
{"material": "Fm-3m PbS(100) on F-43m GaSb(110)", "family": "junctions of semiconductors and insulators", "design": {"substrate": "GaSb", "film": "PbS", "fit": 1}, "method": "One abrupt interface between two stoichiometric slabs in vacuum, at 0 K, with the film strained to the substrate. Indices are on the axes of each space group's standard setting. Each crystal was relaxed beforehand in r²SCAN+rVV10 in VASP. The learned potential PET-MAD ranked its faces and endings, and with D3 chose the arrangement, and but for magnetic metals and some other magnets set the film's thinning and inner displacements and each slab's far face, which DFT holds as they are. r²SCAN+rVV10 in our DFT code (PAW, 480 eV, dipole correction) relaxed up to 6 Å on each side of the interface, and the same atoms of each slab alone, for up to three pairs of endings. The values are those of the pair with the highest work of separation less the cost of its two cuts, which is the potential's less what the bare slabs gain in DFT. Band edges are those of the unstrained bulk crystals in HSE06, plus any spin–orbit shift, lined up by the atoms' potentials in each slab's middle, and followed to the interface along any field there. The spin–orbit shifts of PbS are HSE06's own, on that build. They're how far the whole zone's edges move, against the mean potential, when the coupling is turned on. The spin–orbit shifts of GaSb are from r²SCAN in VASP.", "check_against_measurements": {"summary": "The valence offsets were compared with published measurements on 103 pairs, whatever face was measured, and the conduction offsets on 40, many of them derived from measured gaps. They were 0.91 and 0.93 eV off (root mean square). Half of the valence offsets were within 0.38 eV, but 19 missed by over 1 eV, and the worst by 3.9 eV. Sorted afterwards, those with a face that is said to be made neutral by a partly filled plane, or with a warning of a field, did no better than predicting no change, and those with a gap of over 6 eV were about 1.2 eV off. The work and the dipole are unchecked. About a fifth of the library was added after this comparison: most of its magnets, ordered alloys and semimetals, every crystal of over 24 atoms, and those with Pr, Nd or a noble gas.", "properties": {"valence offset": {"bar": "missed, with a mean error in a change of 0.92 eV, against a bar of 0.35 and 1.76 for predicting no change", "least_change_taken_as_resolved": "0.95 eV"}, "conduction offset": {"bar": "missed, with a mean error in a change of 0.70 eV, against a bar of 0.35 and 1.42 for predicting no change", "least_change_taken_as_resolved": "0.95 eV"}}}, "known_limit": "Our DFT code often warns that a k-mesh, which is shifted off Γ, lacks the crystal's symmetry. For 107 bulk crystals with that warning, the HSE06 gaps were within 0.1 eV of VASP's. Its effect on the slabs is untested.", "warnings": ["Nothing tests how far the two crystals would react in time, or whether this interface could be grown. Other faces, endings or oxygen contents can give very different values."], "caution": "Some of these results are doubtful; see the notes after them.", "substrate": {"formula": "GaSb", "space_group": "F-43m", "lattice_lengths_A": [6.11, 6.11, 6.11], "face": "(110)", "cells_in_the_ending": 1, "outer_planes_before_relaxing": "GaSb, GaSb at 2.2 Å", "on_the_relaxed_bare_face": "each element's outermost atom lies at a depth of 0.0 Å for Sb and 0.8 Å for Ga", "hse06_gap_eV": 0.61, "r2scan_rvv10_gap_without_spin_orbit_coupling_eV": 0.49, "spin_orbit_coupling_included": true, "bare_ionisation_energy_eV": 4.57, "bare_electron_affinity_eV": 3.95}, "film": {"formula": "PbS", "space_group": "Fm-3m", "lattice_lengths_A": [5.944, 5.944, 5.944], "face": "(100)", "cells_in_the_ending": 1, "outer_planes_before_relaxing": "PbS, PbS at 3.0 Å", "on_the_relaxed_bare_face": "each element's outermost atom lies at a depth of 0.0 Å for Pb and 0.0 Å for S", "note": "The lattice lengths are the unstrained crystal's, and the bare levels the strained film's.", "hse06_gap_eV": 0.3, "r2scan_rvv10_gap_without_spin_orbit_coupling_eV": 0.59, "spin_orbit_coupling_included": true, "bare_ionisation_energy_eV": 4.4, "bare_electron_affinity_eV": 4.1}, "fit": "3 cells of PbS(100) on 2 of GaSb(110), with [011] along [1-10], in 52.8 Å² and 92 atoms; the film is strained by +2.8% and −3.1% in the plane and +0.3% along its normal", "values": {"valence_offset_eV": null, "conduction_offset_eV": null, "work_of_separation_J_per_m2": 0.5, "shortest_distance_across_A": 2.4, "interface_dipole_eV": null, "alignment": null}, "standard_errors": {}, "definitions": {"valence_offset_eV": "The film's valence edge less the substrate's.", "conduction_offset_eV": "The film's conduction edge less the substrate's.", "work_of_separation_J_per_m2": "The energy to part the interface into two relaxed slabs, with the film still strained.", "shortest_distance_across_A": "The shortest distance between an atom of the substrate and one of the film.", "interface_dipole_eV": "How far joining raises the film's levels against the substrate's, from where a common vacuum level puts them."}, "search": ["the learned potential PET-MAD, with D3's dispersion, relaxed 32 placings, and has a work of separation of 0.47 J/m² for this one", "GaSb ends, before relaxing and in one cell of its face, in GaSb, GaSb at 2.2 Å", "PbS ends, before relaxing and in one cell of its face, in PbS, PbS at 3.0 Å"], "other_endings": [], "bonding": "shortest distance across 2.40 Å (S–Ga, the film's atom first); contacts within 1.17 times their covalent radii and 0.7 Å of both atoms' shortest: S–Ga 3.8 per nm² at 2.40–2.42 Å, Pb–Sb 3.8 per nm² at 2.94–3.05 Å", "structure": {"cell_A": [[4.32, 0.0, 0.0], [0.0, 12.219, 0.0], [0.0, 0.0, 60.48]], "symbols": "Ga Sb Ga Sb Ga Sb Ga Sb Ga Sb Ga Sb Ga Sb Ga Sb Ga Sb Ga Sb Ga Sb Ga Sb Ga Sb Ga Sb Ga Sb Ga Sb Ga Sb Ga Sb Ga Sb Ga Sb Ga Sb Ga Sb Pb S Pb S Pb S Pb S Pb S Pb S Pb S Pb S Pb S Pb S Pb S Pb S Pb S Pb S Pb S Pb S Pb S Pb S Pb S Pb S Pb S Pb S Pb S Pb S", "substrate_atoms": 44, "positions_from_the_learned_potential_A": [[4.31, 0.46, 8.21], [2.15, 1.74, 7.43], [2.16, 3.03, 9.77], [0.0, 4.57, 9.9], [0.0, 0.01, 12.04], [2.16, 1.55, 12.01], [2.16, 3.05, 14.19], [0.0, 4.58, 14.19], [0.0, 0.0, 16.35], [2.16, 1.53, 16.35], [2.16, 3.05, 18.51], [0.0, 4.58, 18.51], [0.0, 0.0, 20.67], [2.16, 1.53, 20.67], [2.16, 3.05, 22.83], [0.0, 4.58, 22.83], [4.32, 12.13, 25.08], [2.16, 1.43, 24.91], [2.15, 3.11, 26.89], [4.31, 4.57, 27.01], [4.32, 0.28, 29.39], [2.16, 1.69, 29.05], [4.31, 6.57, 8.21], [2.15, 7.85, 7.43], [2.16, 9.14, 9.77], [0.0, 10.68, 9.9], [0.0, 6.12, 12.04], [2.16, 7.66, 12.01], [2.16, 9.16, 14.19], [0.0, 10.69, 14.19], [0.0, 6.11, 16.35], [2.16, 7.64, 16.35], [2.16, 9.16, 18.51], [0.0, 10.69, 18.51], [0.0, 6.11, 20.67], [2.16, 7.64, 20.67], [2.16, 9.16, 22.83], [0.0, 10.69, 22.83], [4.32, 6.18, 24.95], [2.16, 7.7, 25.01], [2.15, 9.14, 27.26], [4.31, 10.68, 27.36], [4.32, 6.02, 29.2], [2.16, 7.54, 29.36], [4.3, 4.63, 53.05], [2.14, 6.67, 53.0], [2.14, 6.67, 50.23], [4.3, 4.63, 50.27], [4.3, 4.63, 47.12], [2.14, 6.67, 47.12], [2.14, 6.67, 44.14], [4.3, 4.63, 44.14], [4.3, 4.63, 41.16], [2.14, 6.67, 41.16], [2.14, 6.67, 38.18], [4.3, 4.63, 38.18], [4.29, 4.61, 35.35], [2.15, 6.65, 35.3], [2.15, 6.73, 32.32], [4.32, 4.66, 31.18], [4.3, 0.56, 53.05], [2.14, 2.6, 53.0], [2.14, 2.6, 50.23], [4.3, 0.56, 50.27], [4.3, 0.56, 47.12], [2.14, 2.6, 47.12], [2.14, 2.6, 44.14], [4.3, 0.56, 44.14], [4.3, 0.56, 41.16], [2.14, 2.6, 41.16], [2.14, 2.6, 38.18], [4.3, 0.56, 38.18], [4.29, 0.61, 35.2], [2.15, 2.61, 35.32], [2.15, 2.87, 31.75], [4.31, 0.22, 31.78], [4.3, 8.7, 53.05], [2.14, 10.75, 53.0], [2.14, 10.74, 50.23], [4.3, 8.71, 50.27], [4.3, 8.71, 47.12], [2.14, 10.74, 47.12], [2.14, 10.74, 44.14], [4.3, 8.71, 44.14], [4.3, 8.71, 41.16], [2.14, 10.74, 41.16], [2.14, 10.74, 38.18], [4.3, 8.71, 38.18], [4.3, 8.72, 35.21], [2.15, 10.81, 34.98], [2.15, 10.56, 32.14], [4.31, 8.51, 32.49]], "relaxed_positions_A": [[4.31, 0.46, 8.21], [2.15, 1.74, 7.43], [2.16, 3.03, 9.77], [0.0, 4.57, 9.9], [0.0, 0.01, 12.04], [2.16, 1.55, 12.01], [2.16, 3.05, 14.19], [0.0, 4.58, 14.19], [0.0, 0.0, 16.35], [2.16, 1.53, 16.35], [2.16, 3.05, 18.51], [0.0, 4.58, 18.51], [0.0, 0.0, 20.67], [2.16, 1.53, 20.67], [2.16, 3.05, 22.83], [0.0, 4.58, 22.83], [4.32, 12.13, 25.08], [2.16, 1.43, 24.92], [2.16, 3.11, 26.89], [4.32, 4.57, 27.02], [4.32, 0.28, 29.4], [2.16, 1.71, 29.09], [4.31, 6.57, 8.21], [2.15, 7.85, 7.43], [2.16, 9.14, 9.77], [0.0, 10.68, 9.9], [0.0, 6.12, 12.04], [2.16, 7.66, 12.01], [2.16, 9.16, 14.19], [0.0, 10.69, 14.19], [0.0, 6.11, 16.35], [2.16, 7.64, 16.35], [2.16, 9.16, 18.51], [0.0, 10.69, 18.51], [0.0, 6.11, 20.67], [2.16, 7.64, 20.67], [2.16, 9.16, 22.83], [0.0, 10.69, 22.83], [4.32, 6.18, 24.95], [2.16, 7.69, 25.01], [2.16, 9.14, 27.25], [4.32, 10.68, 27.38], [4.32, 6.02, 29.2], [2.16, 7.56, 29.37], [4.31, 4.62, 53.02], [2.15, 6.66, 52.98], [2.15, 6.66, 50.2], [4.31, 4.62, 50.24], [4.31, 4.62, 47.09], [2.15, 6.66, 47.09], [2.15, 6.66, 44.11], [4.31, 4.62, 44.11], [4.31, 4.62, 41.13], [2.15, 6.66, 41.13], [2.15, 6.66, 38.15], [4.31, 4.62, 38.15], [4.29, 4.62, 35.32], [2.16, 6.65, 35.33], [2.15, 6.7, 32.3], [4.32, 4.67, 31.19], [4.31, 0.55, 53.02], [2.15, 2.59, 52.98], [2.15, 2.59, 50.2], [4.31, 0.55, 50.24], [4.31, 0.55, 47.09], [2.15, 2.59, 47.09], [2.15, 2.59, 44.11], [4.31, 0.55, 44.11], [4.31, 0.55, 41.13], [2.15, 2.59, 41.13], [2.15, 2.59, 38.15], [4.31, 0.55, 38.15], [4.29, 0.6, 35.14], [2.16, 2.6, 35.33], [2.15, 2.89, 31.78], [4.32, 0.25, 31.82], [4.31, 8.69, 53.02], [2.15, 10.73, 52.98], [2.15, 10.73, 50.2], [4.31, 8.7, 50.24], [4.31, 8.7, 47.09], [2.15, 10.73, 47.09], [2.15, 10.73, 44.11], [4.31, 8.7, 44.11], [4.31, 8.7, 41.13], [2.15, 10.73, 41.13], [2.15, 10.73, 38.15], [4.31, 8.7, 38.15], [4.3, 8.72, 35.19], [2.16, 10.79, 34.98], [2.15, 10.56, 32.09], [4.31, 8.51, 32.48]], "largest_force_eV_per_A": 0.068}, "notes_on_the_results": {"warnings": ["Spin–orbit coupling may close or invert PbS's gap, so its edges may be out by a few tenths of an eV.", "The comparison with measurements had no search of the whole zone, and took every spin–orbit shift from r²SCAN, so it doesn't test how the edges of PbS are found here."], "why_null": "Values of valence_offset_eV, conduction_offset_eV, interface_dipole_eV and alignment that aren't known to be sound are left out."}, "run_times": ["structure search with the learned potential PET-MAD and D3 (92 atoms): 141 s on 16 vCPUs (AMD EPYC).", "r²SCAN+rVV10 potentials and edges of a bulk crystal in our DFT code, 2 runs (2 atoms): 4 to 5 s each on 16 vCPUs (AMD EPYC).", "HSE06 band edges of a bulk crystal in our DFT code, 2 runs (2 atoms): 8 s each on 16 vCPUs (AMD EPYC).", "r²SCAN+rVV10 relaxation of a slab in our DFT code, 3 runs (44 to 92 atoms): 46 to 204 s each on 16 vCPUs (AMD EPYC, Intel Xeon).", "r²SCAN+rVV10 single point of a slab in our DFT code, 3 runs (44 to 92 atoms): 47 to 107 s each on 16 vCPUs (AMD EPYC, Intel Xeon).", "HSE06 band edges of GaSb, at listed points and over the zone, in our DFT code (2 atoms): 11 s on 16 vCPUs (AMD EPYC).", "HSE06 band edges of PbS, at listed points and over the zone, in our DFT code (2 atoms): 9 s on 16 vCPUs (AMD EPYC).", "HSE06 band edges of PbS over the zone, without and with spin–orbit coupling, each started from r²SCAN, in our DFT code (2 atoms): 54 s on 16 vCPUs (Intel Xeon)."]}